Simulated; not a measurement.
{"title": "H dissolved in β-W, between its sites and at its vacancies", "series": ["H in elemental metals, at vacancies", "H in elemental metals, between the sites", "Light impurities in β-W, at vacancies", "Light impurities in β-W, between the sites"], "method": "Plane-wave PAW DFT in VASP 6.6.1, in a neutral periodic cell of the ideal crystal, of fixed size, with no spin–orbit coupling. The supercells have no spin, though PBEsol tested the guest's main structures for a moment. The learned potentials PET-OMat-S 1.0 and PET-MAD-S 1.6 proposed structures and shaped the optimiser's steps, and give none of the values. r²SCAN relaxed them with quicker settings: a coarse 2×2×2 k-mesh, a smearing of 0.2 eV, a cutoff of 400 eV, and softer PAW datasets, some with fewer semicore shells. Those also gave the guest's force constants, by central differences with the host held still. Its final energies are single points at 500 eV, with the recommended or harder datasets, on a 4×4×4 mesh in the coarse mesh's density (Harris's energy), extrapolated from a smearing of 0.1 eV to none. For those each structure was given any symmetry that it had within 0.1 Å, and stretched to those datasets' lattice, which was relaxed at 800 eV. r²SCAN+rVV10, PBEsol and RPBE gave single points at those structures on the coarse mesh, stretched to each one's own lattice (for r²SCAN+rVV10 only to first order, by the pressure), and take r²SCAN's correction for the mesh and its force constants. Each relaxed its own gases and elements.", "search": "Each potential relaxed the guest from starts all over the crystal and within 2.8 Å of each vacancy, and shook the lowest forms. r²SCAN screened the unlike low ones by single points, and relaxed the likeliest. A lower form can be missed, and the guest meets no other defect or guest. Twenty random cases were searched again, harder and from another seed but with the same potentials. They gave no lower interstitial, and one trap that was 0.04 eV lower. ", "definitions": "A solution energy is that of putting one guest atom in the crystal, in the lowest form found, and is positive where that costs energy. It's static unless it has the zero-point energies, of the guest and the gas alone. At a vacancy the guest may take the empty site or lie beside it, and the removed atom joins the host. A binding energy is that gained when an interstitial guest meets a vacancy that is already there. A solubility is the guests per host atom in equilibrium with 1 bar of each named gas, for an ideal gas and guests that don't meet. Above about −2 it only says how far the guest's activity must fall for the solution to be dilute, and any compound that the guest forms with the host would cap it. Values at a temperature count the guest's own harmonic vibrations and its equivalent places, but not the host's vibrations, expansion, melting or changes of phase, which can be worth a decade or two. A relaxation volume is the defect's swelling of the crystal at a fixed shape: the rise in the cell's pressure times its volume, over the bulk modulus for an even scaling of the perfect crystal. A free crystal's can differ much where the crystal is anisotropic or its atoms shift under pressure, and a small one even in sign. The strain energy is roughly what the even swelling would release, and hasn't been taken off.", "known_errors": "The main method was set against measurements of hydrogen in metals: 12 heats of solution were off by 24% on average (0.11 eV, at worst 0.29, and 4 too high), and their changes between hosts by 29%, with the right sign in 52 of the 53 large ones; 4 solubilities were off by 0.6 decades on average (at worst 0.8, and 1 too high); 6 vacancies' binding or dissociation energies were off by 10% on average (0.07 eV, at worst 0.13, and 4 too high), and their changes between hosts by 17%, with the right sign in 13 of the 13 large ones. That met our marks for the heats of solution, solubilities and vacancies' binding or dissociation energies. Any other quantity here is unchecked. In tests, a still finer mesh moved solution and binding energies by up to 0.07 eV (6%) in eight cases, harder datasets at 600 eV by up to 0.04 eV (1%) in six, and a self-consistent density moved five solution energies by up to 0.03 eV (1%). Seventeen metals' vacancies were within 3% of a second program's. The fine mesh's own correction can be 0.6 eV (20 to 60%), so the other methods, which borrow it, aren't wholly independent. The cell's size wasn't tested. Relaxation volumes come from the coarse mesh, and were up to 12% off for five interstitials, and probably about 20% for copper's vacancy, though one doubtful test gave 50%.", "host": {"name": "β-W", "structure": "A15 (the β phase)", "space_group": "Pm-3n (223)", "r²SCAN lattice constants, Å": [5.061, 5.061, 5.061], "r²SCAN bulk modulus, under a uniform stretch with no relaxation, GPa": 316, "supercell": "128 sites, about 14 Å or more from their images"}, "forms": {"as an interstitial": {"solution energy, eV": {"from H₂ gas": {"static": {"r²SCAN": 0.53, "r²SCAN+rVV10": 0.5, "PBEsol": 0.33, "RPBE": 0.65}, "with zero-point energies": {"r²SCAN": 0.63, "r²SCAN+rVV10": 0.6, "PBEsol": 0.44, "RPBE": 0.75}}}, "agreement": "r²SCAN, r²SCAN+rVV10, PBEsol and RPBE put the static solution energy from H₂ gas from 0.33 to 0.65 eV, a spread of 60% of r²SCAN's value.", "log₁₀ of the solubility in this form": {"under H₂": {"100 °C": {"r²SCAN": -11.0, "r²SCAN+rVV10": -10.5, "PBEsol": -8.4, "RPBE": -12.6}, "400 °C": {"r²SCAN": -7.5, "r²SCAN+rVV10": -7.3, "PBEsol": -6.1, "RPBE": -8.4}, "800 °C": {"r²SCAN": -5.9, "r²SCAN+rVV10": -5.7, "PBEsol": -5.0, "RPBE": -6.4}}}, "r²SCAN's lowest form": {"form": "The guest lies 1.82 Å from the nearest site, which is one of W.", "guest's nearest atoms' distances, Å": {"W": [1.88, 1.89, 1.89, 1.89]}, "guest's Bader charge, e": -0.55, "guest's Bader volume, Å³": 3.5, "quanta of the guest's vibrations, meV": [134, 170, 170], "relaxation volume, Å³": 2.2, "strain energy of the fixed cell, eV": 0.0, "atoms around the guest (x y z from it, Å)": "W -1.08 -1.08 1.08; W 1.52 -1.11 -0.20; W -1.11 0.20 -1.52; W 0.20 1.52 1.11; W 1.47 1.47 -1.47; W -1.08 -2.35 -1.47; W 1.47 -1.08 2.35; W -2.35 1.47 1.08; W 1.47 -1.07 -2.73; W 2.73 1.47 1.07; W -1.07 2.73 -1.47"}, "other low forms": [{"static energy over that form, eV": {"r²SCAN": 0.09, "r²SCAN+rVV10": 0.09, "PBEsol": 0.11, "RPBE": 0.08}, "in r²SCAN": {"form": "The guest lies 1.75 Å from the nearest site, which is one of W.", "guest's nearest atoms' distances, Å": {"W": [1.81, 1.84, 1.86, 1.86]}, "guest's Bader charge, e": -0.55, "guest's Bader volume, Å³": 3.4, "quanta of the guest's vibrations, meV": [148, 185, 198], "relaxation volume, Å³": 2.6, "strain energy of the fixed cell, eV": 0.0, "atoms around the guest (x y z from it, Å)": "W 0.83 0.00 1.61; W -1.81 0.00 0.31; W 0.85 1.30 -1.02; W 0.85 -1.30 -1.02; W -1.74 0.00 -2.24; W -0.46 -2.54 1.56; W -0.46 2.54 1.56; W -1.72 -2.53 -0.97; W -1.72 2.53 -0.97; W -1.73 0.00 2.83; W 3.34 0.00 0.30"}}, {"static energy over that form, eV": {"r²SCAN": 0.23, "r²SCAN+rVV10": 0.24, "PBEsol": 0.24, "RPBE": 0.22}, "in r²SCAN": {"form": "The guest lies 1.79 Å from the nearest site, which is one of W.", "guest's nearest atoms' distances, Å": {"W": [1.86, 1.86, 1.86, 1.86]}, "guest's Bader charge, e": -0.5, "guest's Bader volume, Å³": 3.3, "quanta of the guest's vibrations, meV": [145, 145, 203], "relaxation volume, Å³": 2.5, "strain energy of the fixed cell, eV": 0.0, "atoms around the guest (x y z from it, Å)": "W 0.00 1.30 -1.33; W 0.00 -1.30 -1.33; W 1.30 0.00 1.33; W -1.30 0.00 1.33; W 2.54 0.00 -1.26; W 0.00 2.54 1.26; W -2.54 0.00 -1.26; W 0.00 -2.54 1.26"}}]}, "at a vacancy": {"site": "W has 2 kinds of site, and its lowest vacancy found is on the Wyckoff site 6c with or without the guest.", "lone vacancy's formation energy, eV": {"r²SCAN": 3.78, "r²SCAN+rVV10": 3.92, "PBEsol": 3.84, "RPBE": 3.53}, "solution energy, with the making of the vacancy, eV": {"from H₂ gas": {"static": {"r²SCAN": 3.39, "r²SCAN+rVV10": 3.48, "PBEsol": 3.25, "RPBE": 3.31}, "with zero-point energies": {"r²SCAN": 3.41, "r²SCAN+rVV10": 3.49, "PBEsol": 3.26, "RPBE": 3.32}}}, "binding energy, eV": {"static": {"r²SCAN": 0.92, "r²SCAN+rVV10": 0.94, "PBEsol": 0.93, "RPBE": 0.87}, "with zero-point energies": {"r²SCAN": 1.01, "r²SCAN+rVV10": 1.03, "PBEsol": 1.02, "RPBE": 0.96}}, "agreement": "r²SCAN, r²SCAN+rVV10, PBEsol and RPBE put the static binding energy from 0.87 to 0.94 eV, a spread of 8% of r²SCAN's value.", "log₁₀ of the vacancies per host atom that would trap half of the guests": {"100 °C": {"r²SCAN": -13.4, "r²SCAN+rVV10": -13.7, "PBEsol": -13.6, "RPBE": -12.8}, "400 °C": {"r²SCAN": -7.4, "r²SCAN+rVV10": -7.6, "PBEsol": -7.5, "RPBE": -7.1}, "800 °C": {"r²SCAN": -4.7, "r²SCAN+rVV10": -4.8, "PBEsol": -4.8, "RPBE": -4.4}}, "log₁₀ of the solubility in this form, with vacancies in equilibrium": {"under H₂": {"100 °C": {"r²SCAN": -48.2, "r²SCAN+rVV10": -49.4, "PBEsol": -46.3, "RPBE": -47.1}, "400 °C": {"r²SCAN": -27.9, "r²SCAN+rVV10": -28.6, "PBEsol": -26.9, "RPBE": -27.3}, "800 °C": {"r²SCAN": -18.5, "r²SCAN+rVV10": -18.9, "PBEsol": -17.8, "RPBE": -18.1}}}, "in r²SCAN": {"form": "The guest lies 1.47 Å from the nearest site, which is one of W. Site with no atom of its own within 0.7 Å: W (1.5 Å from the guest).", "guest's nearest atoms' distances, Å": {"W": [1.97, 1.97, 2.17, 2.17]}, "guest's Bader charge, e": -0.39, "guest's Bader volume, Å³": 4.7, "quanta of the guest's vibrations, meV": [48, 122, 126], "relaxation volume, Å³": -5.1, "strain energy of the fixed cell, eV": 0.01, "atoms around the guest (x y z from it, Å)": "W 1.27 0.23 1.49; W -1.27 1.49 0.23; W -1.23 -1.05 1.45; W 1.23 1.45 -1.05; W -2.40 -1.05 -1.05; W 2.40 -1.05 -1.05; W 1.27 -2.32 1.50; W -1.27 1.50 -2.32; W -1.26 1.49 2.77; W 1.26 2.77 1.49"}}}, "run_times": ["a perfect crystal, relaxed in r²SCAN in VASP, 3 runs (1 to 8 atoms): 75 to 435 s each on 32 vCPUs (AMD EPYC).", "a perfect crystal, relaxed in PBEsol in VASP, 2 runs (1 to 8 atoms): 55 to 154 s each on 32 vCPUs (AMD EPYC).", "a perfect crystal, relaxed in RPBE in VASP, 2 runs (1 to 8 atoms): 168 to 237 s each on 32 vCPUs (AMD EPYC, Intel Xeon).", "a perfect crystal, relaxed in r²SCAN+rVV10 in VASP, 2 runs (1 to 8 atoms): 73 to 271 s each on 32 vCPUs (AMD EPYC).", "a reference gas, relaxed in r²SCAN in VASP, with its vibrations (2 atoms): 197 s on 16 vCPUs (AMD EPYC).", "a reference gas, relaxed in PBEsol in VASP, with its vibrations (2 atoms): 195 s on 16 vCPUs (AMD EPYC).", "a reference gas, relaxed in RPBE in VASP, with its vibrations (2 atoms): 90 s on 16 vCPUs (AMD EPYC).", "a reference gas, relaxed in r²SCAN+rVV10 in VASP, with its vibrations (2 atoms): 550 s on 16 vCPUs (AMD EPYC).", "single points in r²SCAN and r²SCAN+rVV10 in VASP, with Bader charges by critic2, and r²SCAN's levels on the fine mesh, 9 runs (127 to 129 atoms): 5,396 to 12,034 s each on 32 vCPUs (AMD EPYC, Intel Xeon).", "a PBEsol single point in VASP, on the coarse mesh, 9 runs (127 to 129 atoms): 1,543 to 2,504 s each on 16 vCPUs (AMD EPYC, Intel Xeon).", "a RPBE single point in VASP, on the coarse mesh, 9 runs (127 to 129 atoms): 1,717 to 2,906 s each on 16 vCPUs (AMD EPYC, Intel Xeon).", "a search for forms and paths with the learned potential PET-OMat-S 1.0, which only proposes structures (129 atoms): 474 s on 8 vCPUs (AMD EPYC).", "a search for forms and paths with the learned potential PET-MAD-S 1.6, which only proposes structures (129 atoms): 962 s on 8 vCPUs (AMD EPYC).", "the choice of the next runs, with any further paths from the learned potential PET-OMat-S 1.0, 4 runs: 1 to 2 s each on 4 vCPUs (AMD EPYC).", "a r²SCAN single point in VASP, to screen a proposed structure, 15 runs (127 to 129 atoms): 1,272 to 3,971 s each on 16 vCPUs (AMD EPYC, Intel Xeon).", "a r²SCAN relaxation in VASP, with the guest's force constants, 5 runs (128 to 129 atoms): 4,484 to 8,163 s each on 32 vCPUs (AMD EPYC).", "a r²SCAN search for a saddle in VASP, with the guest's force constants and a descent to its ends, 3 runs (129 atoms): 5,526 to 17,018 s each on 32 vCPUs (AMD EPYC).", "PBEsol single points in VASP, with and without spin, 3 runs (128 to 129 atoms): 4,699 to 5,599 s each on 16 vCPUs (AMD EPYC, Intel Xeon).", "a search for single sites' forms with the learned potential PET-MAD-S 1.6, which only proposes structures (127 atoms): 372 s on 4 vCPUs (AMD EPYC).", "a search for single sites' forms with the learned potential PET-OMat-S 1.0, which only proposes structures (127 atoms): 322 s on 4 vCPUs (AMD EPYC).", "a r²SCAN relaxation in VASP, 2 runs (127 atoms): 3,703 to 4,200 s each on 32 vCPUs (AMD EPYC).", "a search for the guest's forms at a vacancy with the learned potential PET-OMat-S 1.0, which only proposes structures (128 atoms): 303 s on 8 vCPUs (AMD EPYC).", "a search for the guest's forms at a vacancy with the learned potential PET-MAD-S 1.6, which only proposes structures (128 atoms): 374 s on 8 vCPUs (AMD EPYC)."]}